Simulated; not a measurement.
{"formula": "Ca2Pd7P4", "space_group": "Pmn2_1", "property": "orbital make-up of the electronic states", "method": {"name": "r²SCAN, with Löwdin's projections of the states", "program": "our DFT code", "known_error": "In our tests on 61 crystals, our DFT code and VASP agreed within 0.05 eV on a centre and 1 point on a share nine times in ten, but another choice of orbitals often changes a share by 10 to 60% of itself, and typically moves a centre by 0.1 eV, or by 0.3 for an early metal's d and 0.7 for a metal's p."}, "notes": ["Our DFT code projects the states on free atoms' orbitals, made orthogonal by Löwdin's method, and our own script averages over energy, so counts and shares are approximate.", "A shell's centre is the mean energy of the middle 80% of its filled states, over all its element's atoms, and its marks are the means around their 10% and 90% points. Its count includes its share of the bonds, so a formally empty shell has one too.", "Energies are from the Fermi level, and states are counted down to −12 eV, or −17 for P 3p. A shell may have gaps between its marks, so its centre is a mean and needn't be a level. Weight in a distant band can pull a mark far out, and the centre too.", "Densities of states are of both spins, and are converged to about 5%, except beside narrow peaks and in dips. Those at the Fermi level are averaged over about 0.1 eV, so beside a steep edge they take in its tail.", "The rest of the states lies in shells that aren't named, such as most elements' outer s, or in no orbital, as between the atoms. Most metals' empty p shells aren't projected on, so their neighbours' counts and shares take in part of that weight.", "The empty d shell of Ca is projected on for the shares, and not for the counts.", "The d shell of Ca is wide enough to take in part of the neighbours' states, so its weight at the Fermi level can be too high."], "values": {"filled_shells": {"Pd 4d": {"electrons_per_atom": 9.2, "centre_eV": -3.69, "lower_mark_eV": -5.9, "upper_mark_eV": -1.8}, "P 3p": {"electrons_per_atom": 3.8, "centre_eV": -4.42, "lower_mark_eV": -6.7, "upper_mark_eV": -0.8}}, "states_at_the_fermi_level_per_eV_per_atom": 0.47, "mean_states_per_eV_per_atom_in_ranges_from_the_fermi_level": {"−1.5 to 0 eV": 0.46, "−0.3 to 0 eV": 0.39, "0 to 0.3 eV": 0.39, "0 to 1.5 eV": 0.38}, "shares_at_the_fermi_level_percent": {"Pd 4d": 43, "P 3p": 36, "Ca 3d": 10, "the rest": 12}, "states_at_the_fermi_level_per_eV_per_atom_of_its_element": {"Ca 3d": 0.3, "Pd 4d": 0.37, "P 3p": 0.55}}, "structure": {"cell": {"a": 3.979, "b": 9.805, "c": 11.045}, "sites": [["Ca", "2a", 0, 0.0647, 0], ["Ca", "2a", 0, 0.4353, 0.2066], ["Pd", "2a", 0, 0.0489, 0.6862], ["Pd", "2a", 0, 0.087, 0.3098], ["Pd", "2a", 0, 0.3058, 0.7984], ["Pd", "2a", 0, 0.4112, 0.5197], ["Pd", "2a", 0, 0.6894, 0.4861], ["Pd", "2a", 0, 0.7225, 0.8731], ["Pd", "2a", 0, 0.7568, 0.1225], ["P", "2a", 0, 0.1747, 0.5047], ["P", "2a", 0, 0.4844, 0.9307], ["P", "2a", 0, 0.807, 0.6741], ["P", "2a", 0, 0.8422, 0.3178]], "relaxed_in": "r²SCAN", "starting_structure": "a guess, made by putting other elements into another crystal's structure, and relaxing or resizing it with learned potentials"}, "ground_state": {"method": "r²SCAN", "program": "our DFT code", "energy_above_hull_meV_per_atom": 24, "magnetic_order": "none"}, "notes_on_the_results": {"notes": ["Within 1.5 eV of the Fermi level the density of states, per eV and atom and averaged over about 0.1 eV, is highest (0.60) at −1.45 eV. Within 1.5 eV of the Fermi level it is lowest (0.19) at the upper end of that range."]}, "run_times": {"this_property": ["Our DFT code, r²SCAN single point with density of states, 2 runs (26 atoms, 144 k-points, 714-point k-mesh for the density of states): 5.5 to 10 min each on 16 vCPUs (Intel Xeon).", "Of these, the runs added for the analysis of the shells (methods run: r²SCAN) used 2.7 vCPU-hours.", "Of these, the runs added for the analysis of the Fermi level (methods run: r²SCAN) used 89 vCPU-minutes.", "A calculation may also rest on runs that weren't added for it."]}}